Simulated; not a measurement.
{"material": "amorphous Ge₂₇Si₈Se₄₇.₅Te₁₇.₆", "family": "chalcogenide glasses", "design": {"Ge": 27, "As": 0, "Sb": 0, "Si": 8, "Ga": 0, "chalcogens": {"Se": 73, "Te": 27}}, "nominal_atomic_percent": {"Ge": 27, "Si": 8, "Se": 47.45, "Te": 17.55}, "method": "One small cell of this glass, which a learned potential quenched from the melt. r²SCAN-D3 in the DFT code relaxed the atoms without spin, in a cell whose volume the potential had set, and HSE06 was run on the result. A gap lies between a cell's highest filled and lowest empty levels at Γ. The gap without tail states leaves about four orbitals per hundred atoms out of each band. The formation energy is from the elements' crystals, with no correction. The quench is many orders of magnitude faster than any real melt's, and the glass has no hydrogen or pores, so a deposited film may be denser or lighter. This composition may crystallise or unmix when it is really melted. In tests r²SCAN-D3 lowered the potential's resting cells by 20 to 75 meV/atom, so the potential's structures are approximate.", "check_against_measurements": "None of these values has been checked against measurements.", "atoms_in_the_cell": {"Ge": 22, "Se": 38, "Si": 6, "Te": 14}, "shows_crystalline_order": false, "formation_energy_ev_per_atom": -0.167, "r2scan_gap_ev": 0.875, "r2scan_gap_without_tail_states_ev": 1.566, "hse06_gap_ev": 1.28, "hse06_gap_without_tail_states_ev": 2.067, "relaxation": {"converged": true, "steps": 19, "energy_change_ev": -1.724, "largest_force_left_ev_per_angstrom": 0.042}, "structure_from_the_learned_potential": {"cubic_cell_side_angstrom": 13.679, "positions_angstrom": {"Ge": [[11.85, 10.964, 12.324], [6.089, 12.924, 2.329], [2.197, 12.05, 10.457], [6.966, 1.304, 0.148], [2.486, 6.153, 13.346], [1.009, 12.67, 0.499], [11.175, 4.441, 2.721], [6.437, 8.832, 6.786], [13.423, 4.015, 0.38], [12.211, 8.737, 4.776], [8.235, 5.379, 4.82], [10.195, 9.802, 1.68], [5.214, 11.874, 5.078], [9.996, 10.626, 6.365], [0.744, 3.224, 7.871], [9.496, 3.378, 8.689], [13.039, 12.149, 9.366], [3.969, 7.64, 1.117], [3.789, 0.382, 7.645], [12.274, 5.083, 4.88], [11.1, 11.851, 4.368], [8.549, 9.37, 12.117]], "Se": [[3.125, 5.003, 11.286], [8.793, 4.732, 2.602], [5.0, 9.767, 0.532], [3.887, 12.593, 3.184], [2.842, 9.805, 11.235], [8.974, 1.713, 6.955], [12.0, 9.233, 0.272], [7.007, 3.321, 9.354], [6.447, 9.239, 11.016], [6.628, 12.621, 0.034], [13.198, 10.738, 4.032], [4.281, 5.139, 5.266], [0.043, 6.953, 4.53], [13.417, 3.342, 11.736], [11.575, 8.947, 7.041], [12.608, 9.945, 10.364], [11.741, 0.413, 4.998], [8.245, 8.829, 0.739], [5.325, 2.505, 12.605], [3.086, 13.003, 12.994], [10.648, 12.279, 8.15], [1.92, 4.435, 1.246], [5.648, 6.016, 1.744], [10.163, 12.124, 2.153], [7.175, 11.4, 3.805], [1.431, 10.399, 1.072], [6.763, 5.811, 12.206], [4.394, 10.027, 6.347], [3.244, 8.048, 3.372], [5.734, 0.22, 6.268], [6.81, 1.503, 2.509], [10.191, 8.372, 3.598], [11.977, 5.816, 0.927], [0.331, 5.465, 8.675], [9.574, 7.688, 10.728], [7.959, 10.386, 7.681], [12.858, 13.094, 12.734], [7.007, 7.694, 4.572]], "Si": [[0.894, 5.106, 10.844], [10.959, 0.634, 7.116], [5.018, 6.715, 3.801], [7.347, 7.216, 10.458], [7.087, 3.611, 11.586], [3.141, 10.685, 13.289]], "Te": [[0.354, 7.153, 12.193], [3.288, 2.799, 8.484], [9.441, 11.755, 11.86], [1.174, 11.048, 7.689], [9.029, 2.431, 12.725], [0.371, 3.178, 5.305], [12.236, 2.058, 1.697], [0.94, 0.634, 2.469], [6.306, 6.616, 8.254], [6.387, 3.719, 5.613], [4.646, 12.655, 9.603], [1.689, 13.318, 6.273], [12.456, 1.717, 8.894], [10.214, 5.482, 6.574]]}}, "structure_relaxed_by_dft": {"cubic_cell_side_angstrom": 13.679, "positions_angstrom": {"Ge": [[12.146, 10.954, 12.347], [6.431, 13.027, 2.239], [2.485, 11.724, 10.271], [7.025, 1.608, 0.096], [2.227, 6.076, 13.538], [1.405, 12.417, 0.439], [10.706, 3.895, 2.601], [6.565, 8.908, 6.702], [13.415, 3.704, 0.474], [12.164, 8.743, 4.731], [8.058, 5.432, 4.804], [10.22, 9.987, 1.654], [5.356, 11.923, 4.921], [10.159, 10.76, 6.519], [0.5, 3.201, 7.745], [9.003, 3.117, 9.223], [13.679, 12.153, 9.489], [3.723, 7.436, 1.298], [3.61, 0.237, 7.457], [11.907, 5.016, 4.602], [11.052, 11.952, 4.484], [8.734, 9.816, 12.064]], "Se": [[3.217, 5.217, 11.508], [8.593, 5.162, 2.55], [5.027, 9.048, 0.205], [4.251, 12.202, 2.812], [3.036, 9.431, 10.9], [8.579, 1.246, 7.763], [11.95, 9.227, 0.278], [6.519, 3.596, 9.37], [6.659, 9.739, 10.924], [6.846, 12.907, 13.587], [13.175, 10.826, 4.174], [4.138, 5.595, 5.796], [13.536, 6.859, 4.676], [0.079, 3.03, 11.853], [11.268, 8.753, 6.937], [13.02, 9.974, 10.434], [11.143, 0.58, 5.082], [8.168, 9.412, 0.668], [5.234, 2.905, 12.88], [3.449, 12.494, 12.845], [10.958, 12.193, 8.242], [1.796, 4.369, 1.437], [5.204, 5.731, 2.096], [10.285, 12.286, 2.237], [7.531, 11.766, 3.945], [1.538, 10.072, 0.821], [6.642, 6.195, 12.173], [4.519, 10.068, 6.222], [3.183, 8.342, 3.456], [5.467, 0.395, 5.949], [6.978, 1.652, 2.48], [10.148, 8.509, 3.488], [11.67, 5.247, 0.788], [0.458, 5.369, 8.827], [9.685, 7.989, 10.835], [7.896, 10.806, 7.205], [13.209, 13.026, 12.844], [6.942, 7.766, 4.508]], "Si": [[0.976, 4.973, 11.011], [10.721, 0.592, 7.327], [4.774, 6.837, 4.021], [7.432, 7.625, 10.513], [6.794, 3.976, 11.582], [3.275, 10.185, 13.001]], "Te": [[0.168, 6.982, 12.276], [2.958, 2.58, 8.423], [9.885, 12.114, 11.965], [1.311, 10.607, 7.714], [8.941, 2.765, 12.381], [0.188, 3.311, 5.202], [12.779, 1.662, 1.961], [1.592, 0.493, 2.332], [6.505, 6.815, 8.302], [6.007, 3.907, 5.45], [4.761, 12.598, 9.31], [1.709, 12.763, 6.088], [12.119, 2.027, 8.891], [10.008, 5.113, 6.489]]}}, "run_times": ["a learned potential's quench at 0.5 K/ps in LAMMPS, 4 melts to a run, 4 runs (399 to 400 atoms): 8,101 to 8,248 s each on 4 vCPUs (AMD EPYC).", "a learned potential's quench of 6 small cells in LAMMPS (80 atoms): 302 s on 4 vCPUs (AMD EPYC).", "r²SCAN-D3 relaxation, 6 runs (78 to 81 atoms): 128 to 347 s each on 16 vCPUs (AMD EPYC).", "r²SCAN-D3 single point, 6 runs (78 to 81 atoms): 11 to 19 s each on 16 vCPUs (AMD EPYC).", "HSE06 single point, 6 runs (78 to 81 atoms): 29 to 79 s each on 16 vCPUs (AMD EPYC, Intel Xeon)."]}